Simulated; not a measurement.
{"property": "nucleation of a metal on a surface: a small cluster, flat against heaped", "metal": "Mn", "atoms": 6, "substrate": "TiN(111), with a full layer of F in the places of the next N", "series": ["Mn clusters on TiN(111), with a full layer of F in the places of the next N, by the number of atoms", "Clusters of 6 atoms on TiN(111), with a full layer of F in the places of the next N, by the metal", "Clusters of 6 Mn atoms, by the substrate"], "slab": "The slab was cut from the bulk crystal, with 7 atomic layers, of which 4 are Ti. The lowest 3 are held at the bulk's places. A held layer of O covers its back. Its cell has 108 atoms. The full, ordered layer is an idealised ending.", "method": "Plane-wave PAW DFT, with a dipole correction, a 3×3 k-mesh and 0.15 eV of Gaussian smearing, from which the energies are extrapolated to none. r²SCAN+rVV10 (cutoff 570 eV) chose the structures. RPBE (510 eV) and PBEsol (510 eV) relaxed those again wherever they give a value, with no wider search. All are on r²SCAN+rVV10's lattice. In the DFT code each final energy had a search for lower electronic states with collinear spins, which doesn't try every magnetic order. There is no spin–orbit, zero-point or thermal term, and no vibrations were calculated. The free atom is in each method's lowest state, which needn't be the real atom's.", "search": "The learned potentials PET-MAD-S v1.6.0 and PET-OMat-S v1.0.0 (with D3) and a third one relaxed 546 random, grown and altered starts, and any that split or came within 4.3 Å of its periodic image was dropped. r²SCAN+rVV10 at 450 eV on a 2×2 k-mesh shifted off Γ began to relax 20 of their low structures, and went on with 10, of which 7 had the full settings. A potential also chose some of the relaxations' steps, but every structure here ends on DFT's own forces (at most 0.06 eV/Å, or 0.08 in the other relaxed methods).", "definitions": "A cluster is heaped if an atom sits on top of others, or stands over 1.2 Å above one and clearly further from the slab, so an upright one counts. Any other is called flat, and can be tilted, puckered or even three-dimensional. Either may be a saddle. One under which a bond of the slab has parted counts apart, as reacted. Reactions, alloying and defects weren't searched for. But for their difference, the energies are of the lower of flat and heaped, and a positive binding is a gain.", "known_errors": "This method missed our own marks against measurements. In r²SCAN+rVV10, dimers' binding on metals had a median error of 47% (0.09 eV; always guessing the measured median gives 34%), too strong in 6 of 14, with the right sign in 10 of 11 changes over 0.1 eV. Lone atoms' binding, nearly all on metals, had a median error of 26% (0.53 eV; always guessing the measured median gives 15%), too strong in 21 of 26, with the right sign in 48 of 62 changes over 0.1 eV. Whether the flat cluster of six is the lower gave the observed wetting in 50 of 59 pairs, and wrongly said 'wets' in 9 and 'does not wet' in 0, while guessing that metals alone are wetted gets 50. No nitride, silica or passivated face was among these. A search of twice the effort from another seed, on 25 random pairs of this sort, ended over 0.1 eV lower for 8 of 129 structures and as much higher for 1 (by at most 1.2 eV, or 11% of that one's binding against free atoms). It found 6 forms that the first hadn't, and missed 3. With a denser mesh (and a metal one layer thicker) or a wider sheet, the binding per atom of 12 clusters of four against free atoms moved by at most 0.09 eV (2%). Heaped less flat moved by at most 0.11 eV (10% of its mean size), but for one case whose new search missed the lowest heap, by 2.0 eV.", "doubts": ["Some of these results are doubtful; see the notes after them."], "energies_eV": {"heaped less flat, for the whole cluster (positive if flat is lower)": {"r²SCAN+rVV10": -1.15}, "binding per atom, against lone adatoms": {"r²SCAN+rVV10": 1.41, "PBEsol": 1.87}, "binding of the last atom, against a lone adatom": {"r²SCAN+rVV10": 1.87, "PBEsol": 2.76}, "binding per atom, against free atoms": {"r²SCAN+rVV10": 1.56, "RPBE": 1.34, "PBEsol": 1.99}, "binding against two clusters, of 4 and 2 atoms": {"r²SCAN+rVV10": 2.4, "RPBE": 2.82, "PBEsol": 4.19}, "binding against two clusters, of 3 and 3 atoms": {"r²SCAN+rVV10": 3.27, "RPBE": 3.29, "PBEsol": 4.55}}, "agreement_on_the_sign": {"binding per atom, against lone adatoms": "all 2 methods agree"}, "changes_of_form": ["In RPBE the flat cluster became heaped.", "In PBEsol the flat cluster became heaped."], "reacted_over_the_lowest_intact_in_r²SCAN+rVV10_eV": -0.98, "structures_in_r²SCAN+rVV10": {"surface_cell_ang": [[10.35, 0.0], [-5.17, 8.96]], "flat": {"shape": "planar", "raised_atoms": 0, "distances_between_neighbours_ang": [2.71, 2.71, 2.73, 2.73, 2.74, 2.74, 2.74, 2.81, 2.81], "each_atom's_nearest_in_the_slab_ang": ["F 2.29", "F 2.29", "F 2.29", "F 2.24", "F 2.25", "F 2.24"], "heights_over_the_clean_slab's_highest_atom_but_H_ang": [2.39, 2.39, 2.39, 2.28, 2.29, 2.28], "largest_move_of_a_slab_atom_but_H_ang": 0.11, "bader_charge_e": 1.47, "atoms'_Hirshfeld_moments_muB": [4.7, 4.6, 4.6, -4.8, -4.8, -4.8], "moment_of_the_cell_muB": -0.7, "work_function_eV": 3.61, "binding_within_the_cluster_lifted_off_and_frozen_eV": 6.23, "binding_of_that_frozen_cluster_to_the_slab_eV": 1.98, "distance_to_its_periodic_image_ang": 5.5, "atoms_from_its_middle_ang": ["Mn 0.83 -1.43 0.06", "Mn -1.59 0.01 0.05", "Mn 0.79 1.38 0.05", "Mn 3.14 0.02 -0.06", "Mn -1.58 2.74 -0.05", "Mn -1.58 -2.71 -0.06"], "nearest_slab_atoms_ang": ["F -1.72 -3.02 -2.28", "F 3.47 -0.02 -2.28", "F -1.71 2.97 -2.28", "F 0.90 1.50 -2.23", "F -1.75 -0.02 -2.24", "F 0.90 -1.55 -2.23"]}, "heaped": {"shape": "three-dimensional", "raised_atoms": 3, "distances_between_neighbours_ang": [2.59, 2.59, 2.59, 2.59, 2.6, 2.6, 2.64, 2.64, 2.64, 2.65, 2.65, 2.65], "each_atom's_nearest_in_the_slab_ang": ["F 4.50", "F 4.49", "F 2.09", "F 2.09", "F 2.09", "F 4.49"], "heights_over_the_clean_slab's_highest_atom_but_H_ang": [4.35, 4.25, 2.13, 2.23, 2.22, 4.26], "largest_move_of_a_slab_atom_but_H_ang": 0.23, "bader_charge_e": 0.99, "atoms'_Hirshfeld_moments_muB": [4.6, 4.6, -4.2, -4.2, -4.2, 4.6], "moment_of_the_cell_muB": 1.0, "work_function_eV": 3.38, "binding_within_the_cluster_lifted_off_and_frozen_eV": 7.61, "binding_of_that_frozen_cluster_to_the_slab_eV": 1.75, "distance_to_its_periodic_image_ang": 7.5, "atoms_from_its_middle_ang": ["Mn 0.74 -1.28 1.11", "Mn -1.55 0.04 1.01", "Mn -0.74 1.29 -1.11", "Mn 1.56 -0.04 -1.01", "Mn -0.74 -1.37 -1.02", "Mn 0.74 1.36 1.02"], "nearest_slab_atoms_ang": ["F -0.89 -1.71 -3.07", "F 1.94 -0.08 -3.06", "F -0.84 1.47 -3.19"]}, "reacted": {"shape": "three-dimensional", "distances_between_neighbours_ang": [2.41, 2.49, 2.5, 2.51, 2.52, 2.56, 2.64, 2.67, 2.7, 2.75, 3.09, 3.19], "each_atom's_nearest_in_the_slab_ang": ["F 1.98", "F 1.87", "F 1.82", "F 3.19, F 3.55", "F 1.84", "F 1.96, F 2.24"], "heights_over_the_clean_slab's_highest_atom_but_H_ang": [0.98, 1.23, 0.94, 3.12, 1.19, 2.12], "slab_bonds_parted": {"F–Ti": 9}, "largest_move_of_a_slab_atom_but_H_ang": 2.62, "bader_charge_e": 1.26, "atoms'_Hirshfeld_moments_muB": [3.3, -4.1, 2.8, -4.8, 3.6, -4.8], "moment_of_the_cell_muB": -4.0, "work_function_eV": 3.75, "distance_to_its_periodic_image_ang": 5.9, "atoms_from_its_middle_ang": ["Mn 1.03 -0.05 -0.62", "Mn 0.89 2.43 -0.37", "Mn -1.17 1.20 -0.66", "Mn -0.33 0.31 1.52", "Mn -1.25 -1.42 -0.40", "Mn 0.83 -2.48 0.52"], "nearest_slab_atoms_ang": ["F -2.96 1.53 -0.55", "F -3.06 -1.73 -0.51", "F 1.75 4.09 -0.49", "F 2.28 -1.16 0.45", "F 1.16 -3.26 -1.55", "Ti -0.71 -0.16 -2.80", "Ti 1.80 1.33 -2.82", "Ti -0.72 2.79 -2.82", "Ti 1.82 -1.59 -2.85", "Ti -3.22 1.31 -2.61", "Ti -3.21 -1.61 -2.58", "Ti -0.74 -3.07 -2.82", "Ti 1.80 4.24 -2.58", "F 3.66 1.37 -1.62", "F 3.59 -1.69 -1.68", "F -1.63 4.37 -1.63"]}}, "lone_adatom": {"binding_against_the_free_atom_eV": {"r²SCAN+rVV10": 0.15, "PBEsol": 0.11}, "in_r²SCAN+rVV10": {"each_atom's_nearest_in_the_slab_ang": ["F 2.29"], "heights_over_the_clean_slab's_highest_atom_but_H_ang": [2.38], "largest_move_of_a_slab_atom_but_H_ang": 0.1, "bader_charge_e": 0.33, "atoms'_Hirshfeld_moments_muB": [5.2], "moment_of_the_cell_muB": 5.2, "work_function_eV": 4.1}}, "free_atom's_unpaired_electrons": {"r²SCAN+rVV10": 5.0, "RPBE": 5.0, "PBEsol": 5.0}, "clean_slab_in_r²SCAN+rVV10": {"work_function_eV": 4.28}, "other_runs": "Those of the lone adatom, the clean slab and the other references are in this pair's record of two atoms, and each smaller cluster's in its own.", "notes_on_the_results": {"doubts": ["With 5 and 6 Mn a learned potential gave a lower structure that came too near its periodic image, such as an endless chain, so a larger cell may hold a lower and longer shape.", "With 3, 4, 5 and 6 Mn a reacted structure lies lower in r²SCAN+rVV10, so the intact ones that the energies use are only metastable."]}, "run_times": ["relaxations with a learned potential, and not DFT, 5 runs (114 atoms): 1 to 25 s each on one shared H100.", "search for a cluster's structures on the learned potential PET-MAD-S v1.6.0 (114 atoms): 1,735 s on 8 vCPUs (AMD EPYC).", "search for a cluster's structures on the learned potential PET-OMat-S v1.0.0 (114 atoms): 1,365 s on 8 vCPUs (AMD EPYC).", "r²SCAN+rVV10 points of a first look at a cluster, in the DFT code, 9 runs (114 atoms): 18 to 22 s each on one H100.", "r²SCAN+rVV10 points of a first look at a cluster (first steps chosen on PET-MAD-S v1.6.0, corrected to them), in the DFT code, 6 runs (114 atoms): 34 to 42 s each on one H100.", "r²SCAN+rVV10 points of a first look at a cluster (first steps chosen on PET-OMat-S v1.0.0, corrected to them), in the DFT code, 5 runs (114 atoms): 26 to 32 s each on one H100.", "r²SCAN+rVV10 points that relax a cluster (first steps chosen on PET-OMat-S v1.0.0, corrected to them), in the DFT code, 3 runs (114 atoms): 26 to 56 s each on one H100.", "r²SCAN+rVV10 points that relax a cluster, in the DFT code, 4 runs (114 atoms): 14 to 22 s each on one H100.", "r²SCAN+rVV10 points that relax a cluster (first steps chosen on PET-MAD-S v1.6.0, corrected to them), in the DFT code (114 atoms): 72 s on one H100.", "r²SCAN+rVV10 points that relax a cluster, with the search for lower states (first steps chosen on PET-OMat-S v1.0.0, corrected to them), in the DFT code (114 atoms): 272 s on one H100.", "r²SCAN+rVV10 points that relax a cluster, with the search for lower states, in the DFT code, 5 runs (114 atoms): 212 to 271 s each on one H100.", "r²SCAN+rVV10 points that relax a cluster, with the search for lower states (first steps chosen on PET-MAD-S v1.6.0, corrected to them), in the DFT code (114 atoms): 179 s on one H100.", "RPBE points that relax a cluster, with the search for lower states, in the DFT code, 3 runs (114 atoms): 71 to 155 s each on one H100.", "PBEsol points that relax a cluster, with the search for lower states, in the DFT code, 3 runs (114 atoms): 99 to 126 s each on one H100.", "r²SCAN+rVV10 single points of a cluster lifted off its slab, with the search for lower states, in the DFT code, 2 runs (6 atoms): 19 to 24 s each on one H100."]}